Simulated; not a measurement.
{"formula": "CaGdO(BO3)", "space_group": "Pnma", "property": "magnetic ground state among collinear orders", "method": {"name": "r²SCAN", "program": "dft", "known_error": "On compounds whose moments are Gd's in our tests, it told rightly whether a magnet has a net moment or is an antiferromagnet in 74 of 88, and gave a net moment to 14 of the 68 antiferromagnets. Its competing phases and elements may have used any of our builds. Put on one zero, their energies agreed within 0.13 meV per atom in nine of ten, but about one magnetic run in fifty ended in another state."}, "notes": ["The moments are spins alone, and a site's is that within a sphere whose radius is about 0.4 of its atom's shortest bond.", "The gap in r²SCAN is typically 20 to 30% too narrow, by our tests."], "caution": "Some of these results are doubtful; see the notes after them.", "structure": {"cell": {"a": 10.476, "b": 3.627, "c": 9.744}, "sites": [["Ca", "4c", 0.0825, 0.25, 0.1756], ["Gd", "4c", 0.1158, 0.25, 0.5875], ["B", "4c", 0.1974, 0.25, 0.8688], ["O", "4c", 0.0051, 0.25, 0.3874], ["O", "4c", 0.0665, 0.25, 0.8452], ["O", "4c", 0.2435, 0.25, 0.0015], ["O", "4c", 0.2785, 0.25, 0.7559]], "relaxed_in": "r²SCAN", "starting_structure": "a guess, made by putting other elements into another crystal's structure, and relaxing or resizing it with learned potentials"}, "values": {"magnetic_order": "antiferromagnetic", "kind_of_order_is_decided_in_this_method": true, "net_moment_μB_per_formula_unit": 0.0, "site_moments_μB": {"Gd": [6.83, -6.83]}, "list_of_orders": [{"order": "the ground state's order (spins opposed in all of the Gd–Gd pairs at 3.48 Å, all at 5.91 Å and none at 6.12 Å)", "energy_meV_per_magnetic_atom": -3.5}, {"order": "spins opposed in all of the Gd–Gd pairs at 3.48 Å, half at 5.91 Å and half at 6.12 Å", "energy_meV_per_magnetic_atom": -3.4}, {"order": "spins opposed in all of the Gd–Gd pairs at 3.48 Å, none at 5.91 Å and all at 6.12 Å", "energy_meV_per_magnetic_atom": -3.4}, {"order": "spins opposed in half of the Gd–Gd pairs at 3.48 Å, half at 5.91 Å and all at 6.12 Å", "energy_meV_per_magnetic_atom": -3.2}, {"order": "parallel spins", "energy_meV_per_magnetic_atom": 0}]}, "ground_state": {"method": "r²SCAN", "program": "dft", "energy_above_hull_meV_per_atom": 0}, "notes_on_the_results": {"notes": ["By their coarse meshes of k-points, the list's energies can be several meV off.", "Spins are opposed in all of the Gd–Gd pairs at 3.48 Å and in none at 3.63 Å. The spins form alternating (100) layers, 2.4 to 2.8 Å apart.", "This is the lowest state found from ten collinear starts. The list's distances and energies, per Gd, are from rougher runs with fewer k-points, on the structure relaxed from parallel spins. With the full k-points, and relaxed only where that promised a gain, this state lies 3.5 meV per Gd below parallel spins. Relaxing this order promised next to no gain, so its structure is the one to which the parallel start relaxed. The list leaves out further states, from −3.2 up."]}}